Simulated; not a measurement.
{"formula": "ScTaNi4Al2", "space_group": "P4/mmm", "property": "plasma frequency and Fermi velocity", "method": {"name": "r²SCAN", "program": "The DFT code and BoltzTraP2 26.3.1", "known_error": "In our tests on 28 metals, its plasma frequencies missed the measured ones by 13% in the median and were mostly too high, most of all in the magnets Fe and FeSn, at 1.7 and 2.6 times the measured."}, "notes": ["BoltzTraP2 interpolated the bands from 450 irreducible k-points. The sums over the Fermi surface are at 300 K, without spin–orbit coupling. The plasma frequency is Drude's, unscreened. All electrons are taken to have one mean free path λ, which isn't calculated. Correlations that make electrons heavier are left out."], "structure": {"cell": {"a": 4.24, "c": 5.954}, "sites": [["Sc", "1a", 0, 0, 0], ["Ta", "1d", 0.5, 0.5, 0.5], ["Ni", "4i", 0, 0.5, 0.2671], ["Al", "1b", 0, 0, 0.5], ["Al", "1c", 0.5, 0.5, 0]], "relaxed_in": "r²SCAN", "starting_structure": "a guess, made by putting other elements into another crystal's structure, and relaxing or resizing it with learned potentials"}, "values": {"plasma_frequency_eV": 4.13, "rms_fermi_velocity_1e5_m_per_s": 3.75, "resistivity_times_mean_free_path_1e-16_ohm_m2": 11.3, "lowest_plasma_frequency_eV": 4.12, "highest_plasma_frequency_eV": 4.14, "resistivity_times_mean_free_path_along_best_axis_1e-16_ohm_m2": 11.2, "resistivity_times_mean_free_path_along_worst_axis_1e-16_ohm_m2": 11.3}, "ground_state": {"method": "r²SCAN", "program": "dft", "energy_above_hull_meV_per_atom": 0, "magnetic_order": "none"}, "notes_on_the_results": {"notes": ["The plasma frequency is 4.14 eV in the ab plane and 4.12 along c, with a root mean square of 4.13. On their own k-mesh, these sums have 0.62 states per eV and atom at the Fermi level.", "The resistivity times λ is 11.3 × 10⁻¹⁶ Ω m² in the ab plane and 11.2 along c, with a harmonic mean of 11.3."]}, "run_times": {"this_property": ["r²SCAN single point with band energies, 2 runs (8 atoms, 392 k-points): 14 s (bands at 75 k-points) and 16 s (bands at 189 k-points) on 4 vCPUs (AMD EPYC).", "r²SCAN single point with band energies, 3 runs (8 atoms, 392 k-points): from 9 s to 12 s (both of those: bands at 320 k-points) on 16 vCPUs (AMD EPYC), summing to 30 s.", "BoltzTraP2, band interpolation and Boltzmann transport, 3 runs (8 atoms, 6 bands): from 5 s (75 irreducible k-points) to 5 s (450 irreducible k-points) on 4 vCPUs (Intel Xeon), summing to 15 s.", "Together these used 11 vCPU-minutes."]}}